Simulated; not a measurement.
{"reaction": "Al(CH3CH(CH3)O)(CH3)2 + Si(OH)(NH2)3 → Al(CH3CH(CH3)O)(OSi(NH2)3)(CH3) + CH4", "site": "Si(OH)(NH2)3 stands for a silanol on nitride. The surface is silicon nitride.", "what": "Exchange. It breaks Al–C and H–O, and makes Al–O and H–C.", "abbreviations": {"CH3CH(CH3)O": "isopropoxide"}, "about": "In area-selective deposition, unwanted growth often starts at a few sites or flaws of the surface that should stay bare. This is one first reaction at such a site, of a precursor, a fragment of one, an inhibitor, a co-reactant or a by-product. The second reactant is a small molecule that stands for one site of a surface, and its other groups only cap the bonds that would go on into the solid. It's free in the gas, so it lacks the solid's stiffness, crowding and neighbouring sites, and a cap that bends round and binds can set a value or a trend. Each molecule is taken as a monomer, though some dimerise, as many of Al's do. The entropies and rates are those of two free molecules, so they don't give a chance of sticking to a surface. The reaction was listed by rule, so the same pair may react faster in another way, and its molecules may never have been made. A complex may be held by a cap, and needn't be the lowest. Formulas show which atoms were joined at the start, and no multiple bonds.", "method": {"program": "PySCF 2.15.1, in Gaussian basis sets with density fitting. Elements beyond Kr have scalar-relativistic core potentials, and lighter ones no relativity.", "search": "The learned potential OrbMol-v2 searched each molecule's shapes, conformers and spins. It sought the path from random guesses with the bonds half made, and by drawing the free molecules together, and followed each saddle down on both sides. Isomers of one complex are taken to interconvert freely.", "structures": "The lowest few forms of each molecule and the lowest path's saddles were relaxed in ωB97X-D3(BJ), in def2-TZVP with def2-SVP on C and H. So were that path's intermediates, and the reactants' complex and the deepest one where the potential binds them by over 34 kJ/mol, in one whole spin. That functional also gave the harmonic vibrations (by finite differences), the dipoles, the Mayer bond orders and the Hirshfeld charges, whose free atoms are spherical, spin-restricted Hartree–Fock ones.", "energies": "Single points on those structures in def2-TZVPD, with no counterpoise correction. ωB97M-V is the main method, and each molecule has the spin that is lowest in it. Open shells are unrestricted, and so is a singlet saddle, pair's complex or molecule with a partly filled d shell, where ωB97X-D3(BJ) finds that lower. Those states were tested for stability only in that functional, from which the others start. The d⁰ molecules of Cr, Ru and Os were tested too, unless a doubt says otherwise, but are taken as open shells only where all four functionals prefer that by 8 kJ/mol or more, since exact exchange favours it. Other singlet molecules are restricted and untested. r²SCAN has no exact exchange, and usually puts barriers too low. Spin–orbit coupling is left out, but for the levels of free O, OH and halogen atoms, which are from separate first-order PBE0 runs in our DFT code.", "thermal_terms": "Ideal gases at 1 bar, of rigid rotors with unscaled harmonic vibrations, each in one conformer. The entropy of modes under about 100 cm⁻¹ is damped by Grimme's formula. All the methods share these terms.", "rates": "Transition-state theory from the free reactants over each saddle, with Eckart's tunnelling. That is in series with their meeting, as hard spheres 5 Å across, and with the products' parting, by detailed balance with such a meeting (or for a single product, with its falling apart at kT/h). They're forward rates, in the limit of high pressure, with any complex in a steady state. An error of 10 kJ/mol changes one eightfold at 300 °C. The shared entropies' error can be tenfold too, and isn't in the spread."}, "known_errors": ["Against measurements on small molecules, ωB97M-V missed three of our five marks. Its reaction enthalpies are off by 7 kJ/mol on average (8%) in 27 cases with no transition metal, which passed, and by 20 (24%) in 14 with one, which missed. Its 16 rates of abstraction are off threefold on average, which passed. Its 12 other rates are off twentyfold, and their changes between like cases by 106%, which missed. The worst are its only two of transition metals: Ti(NMe2)4 with NH3 is ten million times too slow, for no known reason, and Fe(CO)4 with H2, which changes spin, 20,000 times too fast. Its 20 activation energies are off by 7 kJ/mol (42%), which missed. In that order CCSD(T), which lacks that Ti case, is off by 6%, 16%, elevenfold, eightfold and 21%. Four more cases have no calculated rate. Nearly all the rates are of silanes and germanes, and none is of Mo, W, Ru, Rh or Ir, nor of an exchange between centres, a silylation, an addition to an oxo or a transfer of O.", "In 47 random cases with a rate, most of them small, a separate search from other random starts gave one over ten times higher in 1 (2%), by 300,000 times, and over ten times lower in 2.", "DFT refines only the potential's lowest saddle for a stage, unless that fails. ", "No site's model was checked against a measurement on a surface. So a small difference between two sites may be chance."], "molecules": {"Al(CH3CH(CH3)O)(CH3)2": {"spin": "singlet", "reacting_bonds": ["Al–C 1.95 Å, order 1.08"], "charges_e": ["Al +0.61"], "dipole_D": 0.99, "symmetry_number": 1}, "Si(OH)(NH2)3": {"spin": "singlet", "reacting_bonds": ["H–O 0.96 Å, order 0.94"], "dipole_D": 1.44, "symmetry_number": 1}, "Al(CH3CH(CH3)O)(OSi(NH2)3)(CH3)": {"spin": "singlet", "reacting_bonds": ["Al–O 1.79 Å, order 0.87"], "charges_e": ["Al +0.52"], "dipole_D": 4.51, "symmetry_number": 1}, "CH4": {"spin": "singlet", "reacting_bonds": ["H–C 1.10 Å, order 1.00"], "dipole_D": 0.0, "symmetry_number": 12}}, "reaction_enthalpy_at_298_K_kJ_mol": {"ωB97M-V": -204.6, "PW6B95-D3(BJ)": -212.6, "PBE0-D3(BJ)": -204.5, "r²SCAN-D4": -211.3, "range": "8.1 kJ/mol, 4% of their mean size", "signs": "agree"}, "of_which_zero_point_kJ_mol": 5.4, "reaction_entropy_at_298_K_J_mol_K": -80.9, "ωB97M-V_reaction_free_energy_at_1_bar_kJ_mol": {"100 °C": -174.3, "200 °C": -165.8, "300 °C": -157.1, "400 °C": -148.3}, "paths": [{"whole_spin": "singlet", "tries": 224, "path": "The lowest found. A lower one may exist.", "stages": [{"saddle_between": "the reactants' complex and the products' complex, by descents on the potential, whose saddle is like this one", "imaginary_mode_cm-1": "1318i", "enthalpy_over_the_free_reactants_at_298_K_kJ_mol": {"ωB97M-V": -31.1, "PW6B95-D3(BJ)": -31.0, "PBE0-D3(BJ)": -41.2, "r²SCAN-D4": -49.5, "range": "18.5 kJ/mol, 48% of their mean size", "signs": "agree"}, "of_which_zero_point_kJ_mol": -2.9, "entropy_at_298_K_J_mol_K": -214.2, "parting": ["Al–C 2.11 Å, order 0.70", "H–O 1.20 Å, order 0.41"], "forming": ["Al–O 1.84 Å, order 0.69", "H–C 1.48 Å, order 0.40"], "other_bonds_between_the_two": ["Al–H 1.78 Å, order 0.17"], "charge_on_the_first_reactants_atoms_e": 0.0, "structure_Å": "Al 0.00 0.00 0.00; C -1.25 1.25 -0.81; H -2.30 1.01 -0.54; H -1.20 1.22 -1.92; H -1.06 2.28 -0.50; C 0.20 0.21 2.09; H 1.03 0.06 2.80; H -0.47 -0.66 2.26; H -0.33 1.13 2.39; C -0.97 -3.75 -1.20; H -1.49 -3.91 -0.24; H 0.02 -4.24 -1.13; H -1.55 -4.25 -2.00; C -0.80 -2.26 -1.48; H -1.81 -1.81 -1.55; C -0.06 -2.01 -2.79; H -0.58 -2.48 -3.64; H 0.02 -0.93 -2.99; H 0.96 -2.43 -2.73; O -0.10 -1.68 -0.40; N 4.62 0.12 0.32; H 4.86 -0.05 1.28; H 5.09 0.93 -0.06; Si 3.14 -0.42 -0.33; N 2.85 -1.94 0.41; H 3.58 -2.63 0.45; H 1.93 -2.34 0.28; N 3.28 -0.23 -2.03; H 2.46 -0.17 -2.60; H 4.04 -0.68 -2.52; O 1.78 0.47 0.04; H 1.32 0.40 1.13"}], "lowest_complexes_found": [{"what": "the reactants' complex", "enthalpy_over_the_free_reactants_at_298_K_kJ_mol": {"ωB97M-V": -129.6, "PW6B95-D3(BJ)": -126.2, "PBE0-D3(BJ)": -134.8, "r²SCAN-D4": -135.7, "range": "9.5 kJ/mol, 7% of their mean size", "signs": "agree"}, "entropy_at_298_K_J_mol_K": -219.7, "parting": ["Al–C 1.97 Å, order 1.07", "H–O 0.99 Å, order 0.86"], "forming": ["Al–O 3.44 Å, order 0.00", "H–C 3.91 Å, order 0.00"], "other_bonds_between_the_two": ["Al–N 2.02 Å, order 0.58"], "charge_on_the_first_reactants_atoms_e": -0.2}]}], "rates": {"°C": [100, 200, 300, 400], "log10_rate_constant_cm3_per_molecule_and_s": {"ωB97M-V": [-13.3, -14.2, -14.7, -15.0], "PW6B95-D3(BJ)": [-13.4, -14.2, -14.7, -15.0], "PBE0-D3(BJ)": [-11.9, -13.1, -13.8, -14.2], "r²SCAN-D4": [-10.8, -12.1, -13.0, -13.6], "range": [2.6, 2.1, 1.7, 1.4]}, "ωB97M-V_log10_chance_per_collision": [-3.8, -4.7, -5.3, -5.6], "ωB97M-V_limited_at_300_°C_by": "a saddle", "ωB97M-V_tunnelling_factor_at_the_highest_saddle": [1.0, 1.0, 1.0, 1.0]}, "doubts": ["Some of these results are doubtful; see the notes after them."], "notes_on_the_results": {"doubts": ["In the product the new group has bent back and binds the metal again (Al–N 2.05 Å, order 0.56), which lowers its enthalpy and entropy. A surface may not allow that, unless it's by a neighbouring group of the site itself.", "Its highest saddle lies below the free reactants in electronic energy, where transition-state theory overstates the rate. No barrier was sought on the way into the complex before it."]}, "run_times": ["search over shapes, conformers and spins, with the learned potential OrbMol-v2, 3 runs (5 to 20 atoms): 9 to 70 s each on 4 vCPUs (AMD EPYC, Intel Xeon).", "ωB97X-D3(BJ) relaxations and vibrations, and single points in four functionals, in PySCF, 2 runs (12 to 20 atoms): 212 to 726 s each on 8 vCPUs (AMD EPYC).", "search over shapes, conformers and spins, with the learned potential OrbMol-v2 (27 atoms): 149 s on 16 vCPUs (AMD EPYC).", "ωB97X-D3(BJ) relaxations and vibrations, and single points in four functionals, in PySCF (27 atoms): 2,045 s on 16 vCPUs (AMD EPYC).", "ωB97X-D3(BJ) relaxations and vibrations, and single points in four functionals, in PySCF (5 atoms): 15 s on 4 vCPUs (AMD EPYC).", "search for a reaction's path, with the learned potential OrbMol-v2, 2 runs (32 atoms): 1,482 to 1,831 s each on 16 vCPUs (AMD EPYC).", "ωB97X-D3(BJ) saddle search and vibrations, and single points in four functionals, in PySCF (32 atoms): 4,646 s on 16 vCPUs (Intel Xeon).", "ωB97X-D3(BJ) relaxation of a complex, its vibrations, and single points in four functionals, in PySCF (32 atoms): 4,593 s on 16 vCPUs (AMD EPYC)."]}